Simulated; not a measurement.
{"formula": "BaMo6Te8", "space_group": "R-3", "property": "orbital make-up of the electronic states", "method": {"name": "r²SCAN+rVV10, with Löwdin's projections of the states", "program": "our DFT code", "known_error": "In our tests on 61 crystals, our DFT code and VASP agreed within 0.05 eV on a centre and 1 point on a share nine times in ten, but another choice of orbitals often changes a share by 10 to 60% of itself, and typically moves a centre by 0.1 eV, or by 0.3 for an early metal's d and 0.7 for a metal's p."}, "notes": ["Our DFT code projects the states on free atoms' orbitals, made orthogonal by Löwdin's method, and our own script averages over energy, so counts and shares are approximate.", "A shell's centre is the mean energy of the middle 80% of its filled states, over all its element's atoms, and its marks are the means around their 10% and 90% points. Its count includes its share of the bonds, so a formally empty shell has one too.", "Energies are from the Fermi level, and states are counted down to −17 eV. A shell may have gaps between its marks, so its centre is a mean and needn't be a level. Weight in a distant band can pull a mark far out, and the centre too.", "Densities of states are of both spins, and are converged to about 5%, except beside narrow peaks and in dips. Those at the Fermi level are averaged over about 0.1 eV, so beside a steep edge they take in its tail.", "The rest of the states lies in shells that aren't named, such as most elements' outer s, or in no orbital, as between the atoms. Most metals' empty p shells aren't projected on, so their neighbours' counts and shares take in part of that weight.", "The empty d shell of Ba is projected on for the shares, and not for the counts.", "The d shell of Ba is wide enough to take in part of the neighbours' states, so its weight at the Fermi level can be too high.", "These states are calculated without spin–orbit coupling, which would split Ba 5p and Te 5p."], "structure": {"cell": {"a": 10.194, "c": 13.124}, "sites": [["Ba", "3a", 0, 0, 0], ["Mo", "18f", 0.0069, 0.1556, 0.4155], ["Te", "6c", 0, 0, 0.2484], ["Te", "18f", 0.006, 0.3585, 0.2494]], "relaxed_in": "r²SCAN+rVV10", "starting_structure": "a guess, made by putting other elements into another crystal's structure, and relaxing or resizing it with learned potentials"}, "values": {"filled_shells": {"Ba 5p": {"electrons_per_atom": 6.0, "centre_eV": -14.0, "lower_mark_eV": -14.1, "upper_mark_eV": -13.0}, "Mo 4d": {"electrons_per_atom": 5.3, "centre_eV": -2.48, "lower_mark_eV": -5.4, "upper_mark_eV": -0.9}, "Te 5s": {"electrons_per_atom": 1.8, "centre_eV": -11.52, "lower_mark_eV": -12.3, "upper_mark_eV": -8.4}, "Te 5p": {"electrons_per_atom": 4.4, "centre_eV": -3.13, "lower_mark_eV": -5.1, "upper_mark_eV": -1.1}}, "states_at_the_fermi_level_per_eV_per_atom": 0.42, "mean_states_per_eV_per_atom_in_ranges_from_the_fermi_level": {"−1.5 to 0 eV": 0.71, "−0.3 to 0 eV": 0.26, "0 to 0.3 eV": 0.44, "0 to 1.5 eV": 0.31}, "shares_at_the_fermi_level_percent": {"Mo 4d": 53, "Te 5p": 41, "Ba 5d": 2, "Te 5s": 1, "the rest": 3}, "states_at_the_fermi_level_per_eV_per_atom_of_its_element": {"Ba 5d": 0.1, "Mo 4d": 0.55, "Te 5s": 0.009, "Te 5p": 0.32}}, "ground_state": {"method": "r²SCAN+rVV10", "program": "our DFT code", "energy_above_hull_meV_per_atom": 31, "magnetic_order": "none"}, "notes_on_the_results": {"notes": ["Within 1.5 eV of the Fermi level the density of states, per eV and atom and averaged over about 0.1 eV, is highest (1.29) at −1.40 eV. Unaveraged, it is under 0.002, as in a gap or a very light band, from about +0.26 to +0.96 eV.", "The remaining notes are on the crystal's structure and ground state.", "The ground state's Fermi level lies about 0.3 eV below a gap of about 0.7 eV, with 2 holes between them for every 15 atoms.", "Spin–orbit coupling takes the ground state's density of states at the Fermi level from 0.42 to 0.31 per eV per atom."]}, "run_times": {"this_property": ["Our DFT code, r²SCAN+rVV10 single point with density of states, 2 runs (15 atoms, 5×5×5 k-mesh, 9×9×9 k-mesh for the density of states): 69 to 93 s each on 16 vCPUs (Intel Xeon).", "Of these, the runs added for the analysis of the shells (methods run: r²SCAN+rVV10) used 18 vCPU-minutes.", "Of these, the runs added for the analysis of the Fermi level (methods run: r²SCAN+rVV10) used 25 vCPU-minutes.", "A calculation may also rest on runs that weren't added for it."]}}